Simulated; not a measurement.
{"formula": "Cs3CmF6", "space_group": "P2_1/c", "property": "magnetic ordering temperature, exchange couplings and magnons", "method": {"name": "r²SCAN fit to collinear orders' energies, with a classical Monte Carlo", "program": "The DFT code and UppASD 6.0.2", "known_error": "Our tests had too few crystals with such spins to give its error."}, "notes": ["These values belong to the calculated collinear order, which may well not be the real one, and another order would have others.", "The couplings are from the energies of collinear orders, with the relaxed crystal held. 13 runs were made, in cells of up to 40 atoms. The k-meshes have 12 to 24 points.", "The remaining notes are on the crystal's structure and ground state.", "Nearly all the compounds of Cm from which the hull is built are copies of like elements' compounds, so a missing competing phase is likelier than usual.", "The gap of a halide in r²SCAN is typically 25 to 35% too narrow, by our tests.", "With spin–orbit coupling a gap in r²SCAN is usually too narrow, so it needn't be nearer the real one than the gap without.", "r²SCAN can choose the wrong magnetic order, or give one to a crystal that really has none."], "caution": "Some of these results are doubtful; see the notes after them.", "values": {"curie_temperature_K": null}, "structure": {"cell": {"a": 6.966, "b": 7.23, "c": 12.032, "beta": 124.87}, "sites": [["Cs", "2a", 0, 0, 0], ["Cs", "4e", 0.2306, 0.0463, 0.7466], ["Cm", "2d", 0.5, 0, 0.5], ["F", "4e", 0.1921, 0.1757, 0.4554], ["F", "4e", 0.2612, 0.7465, 0.4304], ["F", "4e", 0.3911, 0.0553, 0.2847]], "relaxed_in": "r²SCAN", "starting_structure": "a guess, made by putting other elements into another crystal's structure, with its cell estimated from like compounds, by learned potentials and a fit to DFT's volumes"}, "ground_state": {"method": "r²SCAN", "program": "dft", "energy_above_hull_meV_per_atom": 18, "magnetic_order": "ferromagnetic", "kind_of_order_is_decided_in_this_method": false}, "notes_on_the_results": {"notes": ["Because of the f moments of Cm, none of the figures below is given as a value.", "They are fitted to E = −Σ J e·e over pairs of unit vectors, so a positive J favours parallel spins. There are 4 couplings, out to 7.2 Å, which take in those of longer bonds. The fit misses the energies by 0.00 meV per spin, where those energies span 0.00 meV per spin. The spins are Cm 7.0 μB, by the orders' net moments. Spin–orbit coupling is left out, and the functional describes the f moments of Cm badly, so what follows may be far from the truth.", "No coupling reaches 0.01 meV, so its spins are as good as free, and there are no values.", "The remaining notes are on the crystal's structure and ground state.", "The magnetic order is undecided, since the lowest states are too close to rank with confidence.", "The gap depends on the order: in r²SCAN and on the same k-points, another state, with opposed spins and no net moment, has a gap that is 0.06 eV wider."]}, "run_times": {"this_property": ["r²SCAN single point, 12 runs (spin-polarised): from 17 s to 93 s (both of those: 40 atoms, 12 k-points) on 16 vCPUs, summing to 10 min.", "r²SCAN single point (20 atoms, 24 k-points, spin-polarised): 2.0 min on 4 vCPUs (Intel Xeon).", "Together these used 2.8 vCPU-hours."]}}